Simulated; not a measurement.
{"series": "Thermal ALD on Mo(321) with N2H4", "what_changes": "the metal's precursor", "about": "These values are gathered from the members' own records, and the series may have further members that aren't given here. A pair of members is compared in the methods that have both. The methods disagree on it if two put it in opposite orders, each by more than any stated margin, and it's otherwise too close to tell if one is within that margin. Signs are counted likewise. A percentage is null where the mean size is within the margin. Agreement between methods doesn't show that they're right.", "quantities": [{"quantity": "the lowest temperature at which the film grows, limited or not, in K", "methods_and_checks": ["Our own mean-field simulations of thermal ALD on one face of the film, every 25 °C from 50 to 650 °C, with rate constants from plane-wave DFT: rev-vdW-DF2's structures and vibrations, and each functional's single points. Doses are 10 Pa of the precursor for 2 s and 100 Pa of each co-reactant for 10 s. optB88-vdW is close kin to rev-vdW-DF2, and RPBE has no dispersion, which can give a molecule a false barrier to landing. The model has only the film's own surface and buries free carbon only where a quantity says so, so it can miss the decomposition that ends a real window. It assumes that by-products never return, so that an uphill cycle can run, that a dose of Si or B limits itself, and that just one layer of a compound film can react in a cycle, and mixes freely. It also assumes that H and a co-reactant's own species don't crowd the precursor's, though in DFT's layers they do. Many windows rest on that, so a note gives rev-vdW-DF2's value with shared crowding where it differs. Each cycle has its own list of steps, whose choice can change a carbon-bearing precursor's growth hundreds of times, and decide whether there is any. A full layer can jam, since a step's products need their whole size in it, which can give a false lack of growth. Growth can be very sensitive to those sizes: making one residue 7% smaller cut one cycle's a hundredfold, and giving fragments that differ only in H their own sizes, in place of one, moved some onsets by over 200 K, in several functionals alike. Growth counts as the film's where it's near its composition, the precursor doesn't go on depositing with its residues, and no one foreign solid stays favoured, with over one atom a nm² of its foreign elements on the face, through all the doses (in unlimited growth, the precursor's) of the last cycle, or of most of the last ones where they swing. One usually is after some dose, so a real film may be impure. Growth doesn't count as self-limited where a longer dose of the precursor, or of a co-reactant with Al or Zn, was found to raise the deposit steeply, to several layers. All four functionals put every checked deposition from a halide, a carbonyl or RuO4 too far uphill, by about half of its enthalpy's mean size, so a lack of growth, or etching, may be false even where they agree. This model missed our pass mark against published processes (70% of each outcome right, and temperatures within 50 K, better than guessing their median and 75% in order). So did an earlier version, whose cases guided its changes. It ran at its own doses, on flat faces, and is fitted to no case, but wasn't built blind to any. Growth counted, self-limited or not, at any temperature that the paper tried, unless one foreign solid stayed favoured. The figures are rev-vdW-DF2's. Its new cases are too few for a pass. Of 6 processes that grew the metal, it grew it in 3, but all of those are just old cases with one more dose. In 6 that grew an oxide or a nitride, it grew no metal, but nothing else either. For 7 precursors, its temperatures of decomposition were a mean 219 K from the published ones (42% of the absolute temperature; +162 K with its sign), or 120 K (23%; +40 K) if their carbon can become graphite, against 85 K for guessing their median. Many of the published ones are only upper bounds, and one is disputed. On the old cases, which are no test of the changes, it grew the metal in 19 of the 24 that did (RPBE in 4, and rev-vdW-DF2 in 2 if every adsorbate crowds every other), and wrongly in 3 of the 11 that didn't. It was off by 78 K (16%; +58 K) in 18 lowest reported temperatures of growth, against 47 K for guessing, and by 267 K (50%; +255 K) in 8 of decomposition, or 126 K (24%; +37 K) with graphite, against 86 K. Temperatures outside 50 to 650 °C count as those ends, and without graphite 9 of the 15 precursors didn't decompose below 650 °C. Most of the processes that grew the metal burn the ligands of Ru, Rh or Ir, and none confirms the model's growth from a chloride, or of a silicide or an aluminide. The model also missed our pass mark on published processes for Co, Cu, Ni, Pt, W and four nitrides, with no silicide or aluminide among them. They were listed beforehand, but the model was then changed after runs on closely related cycles, and a few weren't calculated. In rev-vdW-DF2 it grew the metal in 13 of 15 that did (7 if every adsorbate crowds every other, and 4 in RPBE), though two of those were only a Cu precursor's own decomposition. The count stayed at 13 until more of nitrogen's steps were added, which made it 14, but that came after these results had been seen, so the gain is no test. It grew the metal in just 2 of 12 more that had been set aside as poorer tests. It grew a conducting nitride in 2 of 10 that did, and only from 450 °C. Of 28 that gave an oxide, another nitride or nothing, it wrongly grew the conductor in 11 (4 with that crowding), and nothing in 14. With O₂ or O₃ as the only co-reactant, all 12 processes of Co, Cu, Ni and W really gave oxides, but it gave the metal in 7. It was off by a mean 122 K (23% of the absolute temperature; +89 K with its sign) in 11 lowest reported temperatures of growth, most of all on the nitrides, against 79 K for guessing their median. In 11 temperatures of decomposition, many only bounds and none on Cu or Ni, it was off by 264 K (51%; +264 K), or 135 K (26%; +84 K) with graphite, against 66 K. Those figures count as 650 °C the 2 that didn't grow below that, and the 7 that didn't decompose (1 with graphite)."], "members": [{"member": "Mo((CH3)3CN)2(N(CH3)2)2", "note": "None up to 923 K in rev-vdW-DF2, r²SCAN+rVV10, optB88-vdW and RPBE. With shared crowding, 823 K. How much of it would form wasn't calculated. In the model all sites are alike, and each fragment and top has the best place that was found, so on this face every site can act as the step's edge, and the terraces have no paths of their own. The precursor's carbon has no sink in the model's main runs, so any that stays shuts the face, and limits the growth by assumption. A lack of deposition by the precursor alone, or a window's upper end, is therefore no sign that it's stable. In the other limit, if its carbon can also become graphite with no barrier, which may be too easy, the precursor alone first goes on depositing at 325 °C in rev-vdW-DF2. Only bare C atoms and chains become graphite, so any other fragments can jam the face, and delay that by over 100 K. Near or below the simulated amounts of C* and N*, DFT's layers rebuild the face or react, so their saturation is unsure, and a real face may go on reacting."}, {"member": "Mo(C6H6)2", "note": "None up to 923 K in rev-vdW-DF2, r²SCAN+rVV10, optB88-vdW and RPBE. With shared crowding, 823 K. How much of it would form wasn't calculated. In the model all sites are alike, and each fragment and top has the best place that was found, so on this face every site can act as the step's edge, and the terraces have no paths of their own. As the precursor lands, a ligand already lets go of much of its hold on the metal, so its binding includes that, and its first barriers aren't those of the whole molecule. Whether a search finds such a form is partly chance, and can make similar precursors' binding differ by over 2 eV. The precursor's carbon has no sink in the model's main runs, so any that stays shuts the face, and limits the growth by assumption. A lack of deposition by the precursor alone, or a window's upper end, is therefore no sign that it's stable. In the other limit, if its carbon can also become graphite with no barrier, which may be too easy, the precursor alone first goes on depositing at 150 °C in rev-vdW-DF2. Only bare C atoms and chains become graphite, so any other fragments can jam the face, and delay that by over 100 K. Near or below the simulated amounts of C* and N*, DFT's layers rebuild the face or react, so their saturation is unsure, and a real face may go on reacting."}, {"member": "Mo(CH2CHCH2)Cp(CO)2", "note": "None up to 923 K in rev-vdW-DF2, r²SCAN+rVV10, optB88-vdW and RPBE. With shared crowding, 823 K. How much of it would form wasn't calculated. In the model all sites are alike, and each fragment and top has the best place that was found, so on this face every site can act as the step's edge, and the terraces have no paths of their own. As the precursor lands, a ligand already lets go of much of its hold on the metal, so its binding includes that, and its first barriers aren't those of the whole molecule. Whether a search finds such a form is partly chance, and can make similar precursors' binding differ by over 2 eV. The precursor's carbon has no sink in the model's main runs, so any that stays shuts the face, and limits the growth by assumption. A lack of deposition by the precursor alone, or a window's upper end, is therefore no sign that it's stable. In the other limit, if its carbon can also become graphite with no barrier, which may be too easy, the precursor alone first goes on depositing at 150 °C in rev-vdW-DF2. Only bare C atoms and chains become graphite, so any other fragments can jam the face, and delay that by over 100 K. Near or below the simulated amounts of C* and N*, DFT's layers rebuild the face or react, so their saturation is unsure, and a real face may go on reacting."}, {"member": "Mo(CO)6", "note": "None up to 923 K in rev-vdW-DF2, r²SCAN+rVV10, optB88-vdW and RPBE. With shared crowding, 598 K. How much of it would form wasn't calculated. In the model all sites are alike, and each fragment and top has the best place that was found, so on this face every site can act as the step's edge, and the terraces have no paths of their own. The precursor's carbon has no sink in the model's main runs, so any that stays shuts the face, and limits the growth by assumption. A lack of deposition by the precursor alone, or a window's upper end, is therefore no sign that it's stable. In the other limit, if its carbon can also become graphite with no barrier, which may be too easy, the precursor alone first goes on depositing at 100 °C in rev-vdW-DF2. Only bare C atoms and chains become graphite, so any other fragments can jam the face, and delay that by over 100 K. Only thresholds tell the two apart, so it may still rise in step with the dose. Near or below the simulated amounts of C* and N*, DFT's layers rebuild the face or react, so their saturation is unsure, and a real face may go on reacting."}, {"member": "Mo(N(CH3)2)4", "note": "None up to 923 K in rev-vdW-DF2, r²SCAN+rVV10, optB88-vdW and RPBE. With shared crowding, 823 K. How much of it would form wasn't calculated. In the model all sites are alike, and each fragment and top has the best place that was found, so on this face every site can act as the step's edge, and the terraces have no paths of their own. The precursor's carbon has no sink in the model's main runs, so any that stays shuts the face, and limits the growth by assumption. A lack of deposition by the precursor alone, or a window's upper end, is therefore no sign that it's stable. In the other limit, if its carbon can also become graphite with no barrier, which may be too easy, the precursor alone first goes on depositing at 300 °C in rev-vdW-DF2. Only bare C atoms and chains become graphite, so any other fragments can jam the face, and delay that by over 100 K. Near or below the simulated amounts of C* and N*, DFT's layers rebuild the face or react, so their saturation is unsure, and a real face may go on reacting."}, {"member": "Mo(PhEt)2", "note": "None up to 923 K in rev-vdW-DF2, r²SCAN+rVV10 and optB88-vdW. Perhaps lower in RPBE. How much of it would form wasn't calculated. In the model all sites are alike, and each fragment and top has the best place that was found, so on this face every site can act as the step's edge, and the terraces have no paths of their own. As the precursor lands, a ligand already lets go of much of its hold on the metal, so its binding includes that, and its first barriers aren't those of the whole molecule. Whether a search finds such a form is partly chance, and can make similar precursors' binding differ by over 2 eV. The precursor's carbon has no sink in the model's main runs, so any that stays shuts the face, and limits the growth by assumption. A lack of deposition by the precursor alone, or a window's upper end, is therefore no sign that it's stable. Only bare C atoms and chains become graphite, so any other fragments can jam the face, and delay that by over 100 K. Near or below the simulated amounts of C* and N*, DFT's layers rebuild the face or react, so their saturation is unsure, and a real face may go on reacting."}, {"member": "MoCl4", "note": "None up to 923 K in rev-vdW-DF2, r²SCAN+rVV10, optB88-vdW and RPBE. In the model all sites are alike, and each fragment and top has the best place that was found, so on this face every site can act as the step's edge, and the terraces have no paths of their own. Up to 400 °C the film is etched as MoCl3 in only some functionals (325 to 400 °C in RPBE), so that may be their error. At 325 °C that gas's vapour pressure is about 1e-6 Pa in rev-vdW-DF2, 1e-6 Pa in r²SCAN+rVV10, 1e-7 Pa in optB88-vdW and 1e7 Pa in RPBE. Near or below the simulated amounts of N*, DFT's layers rebuild the face or react, so their saturation is unsure, and a real face may go on reacting."}, {"member": "MoCl5", "note": "None up to 923 K in optB88-vdW and RPBE. With shared crowding, none. At 550 °C rev-vdW-DF2 favours solid MoCl2 after MoCl5, by 0.28 eV an atom; and Mo2N after N2H4, by 0.09 eV an atom. The model keeps such atoms on top, for another dose to remove, so a real film may be less pure, or that solid. In the model all sites are alike, and each fragment and top has the best place that was found, so on this face every site can act as the step's edge, and the terraces have no paths of their own. Up to 400 °C the film is etched as MoCl4 in only some functionals (250 to 400 °C in RPBE), so that may be their error. Near or below the simulated amounts of N*, DFT's layers rebuild the face or react, so their saturation is unsure, and a real face may go on reacting.", "rev-vdW-DF2": 823.0}, {"member": "MoCp(CO)2(NO)", "note": "None up to 923 K in rev-vdW-DF2, r²SCAN+rVV10, optB88-vdW and RPBE. How much of it would form wasn't calculated. In the model all sites are alike, and each fragment and top has the best place that was found, so on this face every site can act as the step's edge, and the terraces have no paths of their own. The precursor's carbon has no sink in the model's main runs, so any that stays shuts the face, and limits the growth by assumption. A lack of deposition by the precursor alone, or a window's upper end, is therefore no sign that it's stable. In the other limit, if its carbon can also become graphite with no barrier, which may be too easy, the precursor alone first goes on depositing at 525 °C in rev-vdW-DF2. Only bare C atoms and chains become graphite, so any other fragments can jam the face, and delay that by over 100 K. Near or below the simulated amounts of C* and N*, DFT's layers rebuild the face or react, so their saturation is unsure, and a real face may go on reacting."}, {"member": "MoF6", "note": "None up to 923 K in RPBE. With shared crowding, 748 K. At 400 °C rev-vdW-DF2 favours solid MoF3 after MoF6, by 0.12 eV an atom; and MoN after N2H4, by 0.17 eV an atom. The model keeps such atoms on top, for another dose to remove, so a real film may be less pure, or that solid. In the model all sites are alike, and each fragment and top has the best place that was found, so on this face every site can act as the step's edge, and the terraces have no paths of their own. Whether the film grows up to 400 °C in rev-vdW-DF2 is reversed if a metal atom can join or leave the film with one halogen, as at a kink. Near or below the simulated amounts of N*, DFT's layers rebuild the face or react, so their saturation is unsure, and a real face may go on reacting.", "r²SCAN+rVV10": 748.0}, {"member": "MoH2Cp2", "note": "None up to 923 K in rev-vdW-DF2, r²SCAN+rVV10, optB88-vdW and RPBE. With shared crowding, 823 K. How much of it would form wasn't calculated. In the model all sites are alike, and each fragment and top has the best place that was found, so on this face every site can act as the step's edge, and the terraces have no paths of their own. As the precursor lands, a ligand already lets go of much of its hold on the metal, so its binding includes that, and its first barriers aren't those of the whole molecule. Whether a search finds such a form is partly chance, and can make similar precursors' binding differ by over 2 eV. The precursor's carbon has no sink in the model's main runs, so any that stays shuts the face, and limits the growth by assumption. A lack of deposition by the precursor alone, or a window's upper end, is therefore no sign that it's stable. In the other limit, if its carbon can also become graphite with no barrier, which may be too easy, the precursor alone first goes on depositing at 150 °C in rev-vdW-DF2. Only bare C atoms and chains become graphite, so any other fragments can jam the face, and delay that by over 100 K. Near or below the simulated amounts of C* and N*, DFT's layers rebuild the face or react, so their saturation is unsure, and a real face may go on reacting."}, {"member": "MoO2(acac)2", "note": "None up to 923 K in rev-vdW-DF2, r²SCAN+rVV10, optB88-vdW and RPBE. How much of it would form wasn't calculated. In the model all sites are alike, and each fragment and top has the best place that was found, so on this face every site can act as the step's edge, and the terraces have no paths of their own. As the precursor lands, a ligand already lets go of much of its hold on the metal, so its binding includes that, and its first barriers aren't those of the whole molecule. Whether a search finds such a form is partly chance, and can make similar precursors' binding differ by over 2 eV. The precursor's carbon has no sink in the model's main runs, so any that stays shuts the face, and limits the growth by assumption. A lack of deposition by the precursor alone, or a window's upper end, is therefore no sign that it's stable. In the other limit, if its carbon can also become graphite with no barrier, which may be too easy, the precursor alone first goes on depositing at 500 °C in rev-vdW-DF2. Only bare C atoms and chains become graphite, so any other fragments can jam the face, and delay that by over 100 K. Near or below the simulated amounts of C* and N*, DFT's layers rebuild the face or react, so their saturation is unsure, and a real face may go on reacting."}, {"member": "MoO2Br2", "note": "None up to 923 K in rev-vdW-DF2, r²SCAN+rVV10, optB88-vdW and RPBE. In the model all sites are alike, and each fragment and top has the best place that was found, so on this face every site can act as the step's edge, and the terraces have no paths of their own. Near or below the simulated amounts of N* and O*, DFT's layers rebuild the face or react, so their saturation is unsure, and a real face may go on reacting."}, {"member": "MoO2Cl2", "note": "None up to 923 K in rev-vdW-DF2, r²SCAN+rVV10, optB88-vdW and RPBE. In the model all sites are alike, and each fragment and top has the best place that was found, so on this face every site can act as the step's edge, and the terraces have no paths of their own. Near or below the simulated amounts of N* and O*, DFT's layers rebuild the face or react, so their saturation is unsure, and a real face may go on reacting."}, {"member": "MoO2I2", "note": "None up to 923 K in rev-vdW-DF2, r²SCAN+rVV10, optB88-vdW and RPBE. The cycles already deposit from 923 K in rev-vdW-DF2 (solid MoO2), and only the favouring of that solid keeps this from counting. How much of it would form wasn't calculated. In the model all sites are alike, and each fragment and top has the best place that was found, so on this face every site can act as the step's edge, and the terraces have no paths of their own. MoO3 leaves as fast as its vapour pressure in the model allows at 650 °C in rev-vdW-DF2. That rate is an upper bound, and the pressure can be several powers of ten off, so any etching, onset or end of growth there is unsure. In rev-vdW-DF2 MoO2I2's dose is over 10,000 times its vapour pressure at 50 to 75 °C, so it would probably just condense there. The model doesn't let it, so any growth there may be false. Near or below the simulated amounts of N* and O*, DFT's layers rebuild the face or react, so their saturation is unsure, and a real face may go on reacting."}, {"member": "MoOCl4", "note": "None up to 923 K in rev-vdW-DF2, r²SCAN+rVV10, optB88-vdW and RPBE. In the model all sites are alike, and each fragment and top has the best place that was found, so on this face every site can act as the step's edge, and the terraces have no paths of their own. MoO3 leaves as fast as its vapour pressure in the model allows at 625 °C in rev-vdW-DF2. That rate is an upper bound, and the pressure can be several powers of ten off, so any etching, onset or end of growth there is unsure. Up to 400 °C the film is etched as MoOCl3 in only some functionals (225 to 400 °C in RPBE), so that may be their error. Up to 400 °C the film is etched as MoO2Cl2 in only some functionals (200 °C in RPBE), so that may be their error. Near or below the simulated amounts of N* and O*, DFT's layers rebuild the face or react, so their saturation is unsure, and a real face may go on reacting."}]}, {"quantity": "the lowest temperature at which the precursor by itself goes on depositing its metal, or a carbide, nitride, oxide or phosphide of it, in K", "methods_and_checks": ["Our own mean-field simulations of thermal ALD on one face of the film, every 25 °C from 50 to 650 °C, with rate constants from plane-wave DFT: rev-vdW-DF2's structures and vibrations, and each functional's single points. Doses are 10 Pa of the precursor for 2 s and 100 Pa of each co-reactant for 10 s. optB88-vdW is close kin to rev-vdW-DF2, and RPBE has no dispersion, which can give a molecule a false barrier to landing. The model has only the film's own surface and buries free carbon only where a quantity says so, so it can miss the decomposition that ends a real window. It assumes that by-products never return, so that an uphill cycle can run, that a dose of Si or B limits itself, and that just one layer of a compound film can react in a cycle, and mixes freely. It also assumes that H and a co-reactant's own species don't crowd the precursor's, though in DFT's layers they do. Many windows rest on that, so a note gives rev-vdW-DF2's value with shared crowding where it differs. Each cycle has its own list of steps, whose choice can change a carbon-bearing precursor's growth hundreds of times, and decide whether there is any. A full layer can jam, since a step's products need their whole size in it, which can give a false lack of growth. Growth can be very sensitive to those sizes: making one residue 7% smaller cut one cycle's a hundredfold, and giving fragments that differ only in H their own sizes, in place of one, moved some onsets by over 200 K, in several functionals alike. Growth counts as the film's where it's near its composition, the precursor doesn't go on depositing with its residues, and no one foreign solid stays favoured, with over one atom a nm² of its foreign elements on the face, through all the doses (in unlimited growth, the precursor's) of the last cycle, or of most of the last ones where they swing. One usually is after some dose, so a real film may be impure. Growth doesn't count as self-limited where a longer dose of the precursor, or of a co-reactant with Al or Zn, was found to raise the deposit steeply, to several layers. All four functionals put every checked deposition from a halide, a carbonyl or RuO4 too far uphill, by about half of its enthalpy's mean size, so a lack of growth, or etching, may be false even where they agree. This model missed our pass mark against published processes (70% of each outcome right, and temperatures within 50 K, better than guessing their median and 75% in order). So did an earlier version, whose cases guided its changes. It ran at its own doses, on flat faces, and is fitted to no case, but wasn't built blind to any. Growth counted, self-limited or not, at any temperature that the paper tried, unless one foreign solid stayed favoured. The figures are rev-vdW-DF2's. Its new cases are too few for a pass. Of 6 processes that grew the metal, it grew it in 3, but all of those are just old cases with one more dose. In 6 that grew an oxide or a nitride, it grew no metal, but nothing else either. For 7 precursors, its temperatures of decomposition were a mean 219 K from the published ones (42% of the absolute temperature; +162 K with its sign), or 120 K (23%; +40 K) if their carbon can become graphite, against 85 K for guessing their median. Many of the published ones are only upper bounds, and one is disputed. On the old cases, which are no test of the changes, it grew the metal in 19 of the 24 that did (RPBE in 4, and rev-vdW-DF2 in 2 if every adsorbate crowds every other), and wrongly in 3 of the 11 that didn't. It was off by 78 K (16%; +58 K) in 18 lowest reported temperatures of growth, against 47 K for guessing, and by 267 K (50%; +255 K) in 8 of decomposition, or 126 K (24%; +37 K) with graphite, against 86 K. Temperatures outside 50 to 650 °C count as those ends, and without graphite 9 of the 15 precursors didn't decompose below 650 °C. Most of the processes that grew the metal burn the ligands of Ru, Rh or Ir, and none confirms the model's growth from a chloride, or of a silicide or an aluminide. The model also missed our pass mark on published processes for Co, Cu, Ni, Pt, W and four nitrides, with no silicide or aluminide among them. They were listed beforehand, but the model was then changed after runs on closely related cycles, and a few weren't calculated. In rev-vdW-DF2 it grew the metal in 13 of 15 that did (7 if every adsorbate crowds every other, and 4 in RPBE), though two of those were only a Cu precursor's own decomposition. The count stayed at 13 until more of nitrogen's steps were added, which made it 14, but that came after these results had been seen, so the gain is no test. It grew the metal in just 2 of 12 more that had been set aside as poorer tests. It grew a conducting nitride in 2 of 10 that did, and only from 450 °C. Of 28 that gave an oxide, another nitride or nothing, it wrongly grew the conductor in 11 (4 with that crowding), and nothing in 14. With O₂ or O₃ as the only co-reactant, all 12 processes of Co, Cu, Ni and W really gave oxides, but it gave the metal in 7. It was off by a mean 122 K (23% of the absolute temperature; +89 K with its sign) in 11 lowest reported temperatures of growth, most of all on the nitrides, against 79 K for guessing their median. In 11 temperatures of decomposition, many only bounds and none on Cu or Ni, it was off by 264 K (51%; +264 K), or 135 K (26%; +84 K) with graphite, against 66 K. Those figures count as 650 °C the 2 that didn't grow below that, and the 7 that didn't decompose (1 with graphite)."], "members": [{"member": "Mo((CH3)3CN)2(N(CH3)2)2", "note": "No temperature can be given in rev-vdW-DF2, r²SCAN+rVV10, optB88-vdW and RPBE. In the model all sites are alike, and each fragment and top has the best place that was found, so on this face every site can act as the step's edge, and the terraces have no paths of their own. The precursor's carbon has no sink in the model's main runs, so any that stays shuts the face, and limits the growth by assumption. A lack of deposition by the precursor alone, or a window's upper end, is therefore no sign that it's stable. In the other limit, if its carbon can also become graphite with no barrier, which may be too easy, the precursor alone first goes on depositing at 325 °C in rev-vdW-DF2. Only bare C atoms and chains become graphite, so any other fragments can jam the face, and delay that by over 100 K. Near or below the simulated amounts of C* and N*, DFT's layers rebuild the face or react, so their saturation is unsure, and a real face may go on reacting."}, {"member": "Mo(C6H6)2", "note": "No temperature can be given in rev-vdW-DF2 and r²SCAN+rVV10. In the model all sites are alike, and each fragment and top has the best place that was found, so on this face every site can act as the step's edge, and the terraces have no paths of their own. As the precursor lands, a ligand already lets go of much of its hold on the metal, so its binding includes that, and its first barriers aren't those of the whole molecule. Whether a search finds such a form is partly chance, and can make similar precursors' binding differ by over 2 eV. The precursor's carbon has no sink in the model's main runs, so any that stays shuts the face, and limits the growth by assumption. A lack of deposition by the precursor alone, or a window's upper end, is therefore no sign that it's stable. In the other limit, if its carbon can also become graphite with no barrier, which may be too easy, the precursor alone first goes on depositing at 150 °C in rev-vdW-DF2. Only bare C atoms and chains become graphite, so any other fragments can jam the face, and delay that by over 100 K. Near or below the simulated amounts of C*, DFT's layers rebuild the face or react, so their saturation is unsure, and a real face may go on reacting."}, {"member": "Mo(CH2CHCH2)Cp(CO)2", "note": "No temperature can be given in rev-vdW-DF2, r²SCAN+rVV10, optB88-vdW and RPBE. In the model all sites are alike, and each fragment and top has the best place that was found, so on this face every site can act as the step's edge, and the terraces have no paths of their own. As the precursor lands, a ligand already lets go of much of its hold on the metal, so its binding includes that, and its first barriers aren't those of the whole molecule. Whether a search finds such a form is partly chance, and can make similar precursors' binding differ by over 2 eV. The precursor's carbon has no sink in the model's main runs, so any that stays shuts the face, and limits the growth by assumption. A lack of deposition by the precursor alone, or a window's upper end, is therefore no sign that it's stable. In the other limit, if its carbon can also become graphite with no barrier, which may be too easy, the precursor alone first goes on depositing at 150 °C in rev-vdW-DF2. Only bare C atoms and chains become graphite, so any other fragments can jam the face, and delay that by over 100 K. Near or below the simulated amounts of C*, DFT's layers rebuild the face or react, so their saturation is unsure, and a real face may go on reacting."}, {"member": "Mo(CO)6", "note": "Perhaps lower in RPBE. In the model all sites are alike, and each fragment and top has the best place that was found, so on this face every site can act as the step's edge, and the terraces have no paths of their own. The precursor's carbon has no sink in the model's main runs, so any that stays shuts the face, and limits the growth by assumption. A lack of deposition by the precursor alone, or a window's upper end, is therefore no sign that it's stable. In the other limit, if its carbon can also become graphite with no barrier, which may be too easy, the precursor alone first goes on depositing at 100 °C in rev-vdW-DF2. Only bare C atoms and chains become graphite, so any other fragments can jam the face, and delay that by over 100 K. Near or below the simulated amounts of C*, DFT's layers rebuild the face or react, so their saturation is unsure, and a real face may go on reacting."}, {"member": "Mo(N(CH3)2)4", "note": "No temperature can be given in rev-vdW-DF2, r²SCAN+rVV10, optB88-vdW and RPBE. In the model all sites are alike, and each fragment and top has the best place that was found, so on this face every site can act as the step's edge, and the terraces have no paths of their own. The precursor's carbon has no sink in the model's main runs, so any that stays shuts the face, and limits the growth by assumption. A lack of deposition by the precursor alone, or a window's upper end, is therefore no sign that it's stable. In the other limit, if its carbon can also become graphite with no barrier, which may be too easy, the precursor alone first goes on depositing at 300 °C in rev-vdW-DF2. Only bare C atoms and chains become graphite, so any other fragments can jam the face, and delay that by over 100 K. Near or below the simulated amounts of C* and N*, DFT's layers rebuild the face or react, so their saturation is unsure, and a real face may go on reacting."}, {"member": "Mo(PhEt)2", "note": "No temperature can be given in rev-vdW-DF2 and r²SCAN+rVV10. Perhaps lower in RPBE. In the model all sites are alike, and each fragment and top has the best place that was found, so on this face every site can act as the step's edge, and the terraces have no paths of their own. As the precursor lands, a ligand already lets go of much of its hold on the metal, so its binding includes that, and its first barriers aren't those of the whole molecule. Whether a search finds such a form is partly chance, and can make similar precursors' binding differ by over 2 eV. The precursor's carbon has no sink in the model's main runs, so any that stays shuts the face, and limits the growth by assumption. A lack of deposition by the precursor alone, or a window's upper end, is therefore no sign that it's stable. Only bare C atoms and chains become graphite, so any other fragments can jam the face, and delay that by over 100 K. Near or below the simulated amounts of C*, DFT's layers rebuild the face or react, so their saturation is unsure, and a real face may go on reacting."}, {"member": "MoCl4", "note": "None up to 923 K in rev-vdW-DF2, r²SCAN+rVV10, optB88-vdW and RPBE. In the model all sites are alike, and each fragment and top has the best place that was found, so on this face every site can act as the step's edge, and the terraces have no paths of their own."}, {"member": "MoCl5", "note": "None up to 923 K in rev-vdW-DF2, r²SCAN+rVV10, optB88-vdW and RPBE. In the model all sites are alike, and each fragment and top has the best place that was found, so on this face every site can act as the step's edge, and the terraces have no paths of their own."}, {"member": "MoCp(CO)2(NO)", "note": "No temperature can be given in rev-vdW-DF2, r²SCAN+rVV10, optB88-vdW and RPBE. In the model all sites are alike, and each fragment and top has the best place that was found, so on this face every site can act as the step's edge, and the terraces have no paths of their own. The precursor's carbon has no sink in the model's main runs, so any that stays shuts the face, and limits the growth by assumption. A lack of deposition by the precursor alone, or a window's upper end, is therefore no sign that it's stable. In the other limit, if its carbon can also become graphite with no barrier, which may be too easy, the precursor alone first goes on depositing at 525 °C in rev-vdW-DF2. Only bare C atoms and chains become graphite, so any other fragments can jam the face, and delay that by over 100 K. Near or below the simulated amounts of C* and N*, DFT's layers rebuild the face or react, so their saturation is unsure, and a real face may go on reacting."}, {"member": "MoF6", "note": "None up to 923 K in rev-vdW-DF2, r²SCAN+rVV10, optB88-vdW and RPBE. In the model all sites are alike, and each fragment and top has the best place that was found, so on this face every site can act as the step's edge, and the terraces have no paths of their own."}, {"member": "MoH2Cp2", "note": "No temperature can be given in rev-vdW-DF2, r²SCAN+rVV10, optB88-vdW and RPBE. In the model all sites are alike, and each fragment and top has the best place that was found, so on this face every site can act as the step's edge, and the terraces have no paths of their own. As the precursor lands, a ligand already lets go of much of its hold on the metal, so its binding includes that, and its first barriers aren't those of the whole molecule. Whether a search finds such a form is partly chance, and can make similar precursors' binding differ by over 2 eV. The precursor's carbon has no sink in the model's main runs, so any that stays shuts the face, and limits the growth by assumption. A lack of deposition by the precursor alone, or a window's upper end, is therefore no sign that it's stable. In the other limit, if its carbon can also become graphite with no barrier, which may be too easy, the precursor alone first goes on depositing at 150 °C in rev-vdW-DF2. Only bare C atoms and chains become graphite, so any other fragments can jam the face, and delay that by over 100 K. Near or below the simulated amounts of C*, DFT's layers rebuild the face or react, so their saturation is unsure, and a real face may go on reacting."}, {"member": "MoO2(acac)2", "note": "No temperature can be given in rev-vdW-DF2, r²SCAN+rVV10, optB88-vdW and RPBE. In the model all sites are alike, and each fragment and top has the best place that was found, so on this face every site can act as the step's edge, and the terraces have no paths of their own. As the precursor lands, a ligand already lets go of much of its hold on the metal, so its binding includes that, and its first barriers aren't those of the whole molecule. Whether a search finds such a form is partly chance, and can make similar precursors' binding differ by over 2 eV. The precursor's carbon has no sink in the model's main runs, so any that stays shuts the face, and limits the growth by assumption. A lack of deposition by the precursor alone, or a window's upper end, is therefore no sign that it's stable. In the other limit, if its carbon can also become graphite with no barrier, which may be too easy, the precursor alone first goes on depositing at 500 °C in rev-vdW-DF2. Only bare C atoms and chains become graphite, so any other fragments can jam the face, and delay that by over 100 K. Near or below the simulated amounts of C*, DFT's layers rebuild the face or react, so their saturation is unsure, and a real face may go on reacting."}, {"member": "MoO2Br2", "note": "None up to 923 K in rev-vdW-DF2, r²SCAN+rVV10, optB88-vdW and RPBE. In the model all sites are alike, and each fragment and top has the best place that was found, so on this face every site can act as the step's edge, and the terraces have no paths of their own. Near or below the simulated amounts of O*, DFT's layers rebuild the face or react, so their saturation is unsure, and a real face may go on reacting."}, {"member": "MoO2Cl2", "note": "None up to 923 K in rev-vdW-DF2, r²SCAN+rVV10, optB88-vdW and RPBE. In the model all sites are alike, and each fragment and top has the best place that was found, so on this face every site can act as the step's edge, and the terraces have no paths of their own. Near or below the simulated amounts of O*, DFT's layers rebuild the face or react, so their saturation is unsure, and a real face may go on reacting."}, {"member": "MoO2I2", "note": "None up to 923 K in r²SCAN+rVV10 and RPBE. In the model all sites are alike, and each fragment and top has the best place that was found, so on this face every site can act as the step's edge, and the terraces have no paths of their own. MoO3 leaves as fast as its vapour pressure in the model allows at 650 °C in rev-vdW-DF2. That rate is an upper bound, and the pressure can be several powers of ten off, so any etching, onset or end of growth there is unsure. In rev-vdW-DF2 MoO2I2's dose is over 10,000 times its vapour pressure at 50 to 75 °C, so it would probably just condense there. The model doesn't let it, so any growth there may be false. Near or below the simulated amounts of O*, DFT's layers rebuild the face or react, so their saturation is unsure, and a real face may go on reacting."}, {"member": "MoOCl4", "note": "None up to 923 K in rev-vdW-DF2, r²SCAN+rVV10, optB88-vdW and RPBE. In the model all sites are alike, and each fragment and top has the best place that was found, so on this face every site can act as the step's edge, and the terraces have no paths of their own. Near or below the simulated amounts of O*, DFT's layers rebuild the face or react, so their saturation is unsure, and a real face may go on reacting."}]}, {"quantity": "the lowest temperature at which one dose of the precursor by itself leaves a C atom a nm² in broken ligands, in K", "methods_and_checks": ["Our own mean-field simulations of thermal ALD on one face of the film, every 25 °C from 50 to 650 °C, with rate constants from plane-wave DFT: rev-vdW-DF2's structures and vibrations, and each functional's single points. Doses are 10 Pa of the precursor for 2 s and 100 Pa of each co-reactant for 10 s. optB88-vdW is close kin to rev-vdW-DF2, and RPBE has no dispersion, which can give a molecule a false barrier to landing. The model has only the film's own surface and buries free carbon only where a quantity says so, so it can miss the decomposition that ends a real window. It assumes that by-products never return, so that an uphill cycle can run, that a dose of Si or B limits itself, and that just one layer of a compound film can react in a cycle, and mixes freely. It also assumes that H and a co-reactant's own species don't crowd the precursor's, though in DFT's layers they do. Many windows rest on that, so a note gives rev-vdW-DF2's value with shared crowding where it differs. Each cycle has its own list of steps, whose choice can change a carbon-bearing precursor's growth hundreds of times, and decide whether there is any. A full layer can jam, since a step's products need their whole size in it, which can give a false lack of growth. Growth can be very sensitive to those sizes: making one residue 7% smaller cut one cycle's a hundredfold, and giving fragments that differ only in H their own sizes, in place of one, moved some onsets by over 200 K, in several functionals alike. Growth counts as the film's where it's near its composition, the precursor doesn't go on depositing with its residues, and no one foreign solid stays favoured, with over one atom a nm² of its foreign elements on the face, through all the doses (in unlimited growth, the precursor's) of the last cycle, or of most of the last ones where they swing. One usually is after some dose, so a real film may be impure. Growth doesn't count as self-limited where a longer dose of the precursor, or of a co-reactant with Al or Zn, was found to raise the deposit steeply, to several layers. All four functionals put every checked deposition from a halide, a carbonyl or RuO4 too far uphill, by about half of its enthalpy's mean size, so a lack of growth, or etching, may be false even where they agree. This model missed our pass mark against published processes (70% of each outcome right, and temperatures within 50 K, better than guessing their median and 75% in order). So did an earlier version, whose cases guided its changes. It ran at its own doses, on flat faces, and is fitted to no case, but wasn't built blind to any. Growth counted, self-limited or not, at any temperature that the paper tried, unless one foreign solid stayed favoured. The figures are rev-vdW-DF2's. Its new cases are too few for a pass. Of 6 processes that grew the metal, it grew it in 3, but all of those are just old cases with one more dose. In 6 that grew an oxide or a nitride, it grew no metal, but nothing else either. For 7 precursors, its temperatures of decomposition were a mean 219 K from the published ones (42% of the absolute temperature; +162 K with its sign), or 120 K (23%; +40 K) if their carbon can become graphite, against 85 K for guessing their median. Many of the published ones are only upper bounds, and one is disputed. On the old cases, which are no test of the changes, it grew the metal in 19 of the 24 that did (RPBE in 4, and rev-vdW-DF2 in 2 if every adsorbate crowds every other), and wrongly in 3 of the 11 that didn't. It was off by 78 K (16%; +58 K) in 18 lowest reported temperatures of growth, against 47 K for guessing, and by 267 K (50%; +255 K) in 8 of decomposition, or 126 K (24%; +37 K) with graphite, against 86 K. Temperatures outside 50 to 650 °C count as those ends, and without graphite 9 of the 15 precursors didn't decompose below 650 °C. Most of the processes that grew the metal burn the ligands of Ru, Rh or Ir, and none confirms the model's growth from a chloride, or of a silicide or an aluminide. The model also missed our pass mark on published processes for Co, Cu, Ni, Pt, W and four nitrides, with no silicide or aluminide among them. They were listed beforehand, but the model was then changed after runs on closely related cycles, and a few weren't calculated. In rev-vdW-DF2 it grew the metal in 13 of 15 that did (7 if every adsorbate crowds every other, and 4 in RPBE), though two of those were only a Cu precursor's own decomposition. The count stayed at 13 until more of nitrogen's steps were added, which made it 14, but that came after these results had been seen, so the gain is no test. It grew the metal in just 2 of 12 more that had been set aside as poorer tests. It grew a conducting nitride in 2 of 10 that did, and only from 450 °C. Of 28 that gave an oxide, another nitride or nothing, it wrongly grew the conductor in 11 (4 with that crowding), and nothing in 14. With O₂ or O₃ as the only co-reactant, all 12 processes of Co, Cu, Ni and W really gave oxides, but it gave the metal in 7. It was off by a mean 122 K (23% of the absolute temperature; +89 K with its sign) in 11 lowest reported temperatures of growth, most of all on the nitrides, against 79 K for guessing their median. In 11 temperatures of decomposition, many only bounds and none on Cu or Ni, it was off by 264 K (51%; +264 K), or 135 K (26%; +84 K) with graphite, against 66 K. Those figures count as 650 °C the 2 that didn't grow below that, and the 7 that didn't decompose (1 with graphite)."], "members": [{"member": "Mo((CH3)3CN)2(N(CH3)2)2", "note": "Perhaps lower in rev-vdW-DF2, r²SCAN+rVV10, optB88-vdW and RPBE. In the model all sites are alike, and each fragment and top has the best place that was found, so on this face every site can act as the step's edge, and the terraces have no paths of their own. The precursor's carbon has no sink in the model's main runs, so any that stays shuts the face, and limits the growth by assumption. A lack of deposition by the precursor alone, or a window's upper end, is therefore no sign that it's stable. In the other limit, if its carbon can also become graphite with no barrier, which may be too easy, the precursor alone first goes on depositing at 325 °C in rev-vdW-DF2. Only bare C atoms and chains become graphite, so any other fragments can jam the face, and delay that by over 100 K. Near or below the simulated amounts of C* and N*, DFT's layers rebuild the face or react, so their saturation is unsure, and a real face may go on reacting."}, {"member": "Mo(C6H6)2", "note": "Perhaps lower in rev-vdW-DF2, r²SCAN+rVV10, optB88-vdW and RPBE. In the model all sites are alike, and each fragment and top has the best place that was found, so on this face every site can act as the step's edge, and the terraces have no paths of their own. As the precursor lands, a ligand already lets go of much of its hold on the metal, so its binding includes that, and its first barriers aren't those of the whole molecule. Whether a search finds such a form is partly chance, and can make similar precursors' binding differ by over 2 eV. The precursor's carbon has no sink in the model's main runs, so any that stays shuts the face, and limits the growth by assumption. A lack of deposition by the precursor alone, or a window's upper end, is therefore no sign that it's stable. In the other limit, if its carbon can also become graphite with no barrier, which may be too easy, the precursor alone first goes on depositing at 150 °C in rev-vdW-DF2. Only bare C atoms and chains become graphite, so any other fragments can jam the face, and delay that by over 100 K. Near or below the simulated amounts of C*, DFT's layers rebuild the face or react, so their saturation is unsure, and a real face may go on reacting."}, {"member": "Mo(CH2CHCH2)Cp(CO)2", "note": "Perhaps lower in rev-vdW-DF2, r²SCAN+rVV10, optB88-vdW and RPBE. In the model all sites are alike, and each fragment and top has the best place that was found, so on this face every site can act as the step's edge, and the terraces have no paths of their own. As the precursor lands, a ligand already lets go of much of its hold on the metal, so its binding includes that, and its first barriers aren't those of the whole molecule. Whether a search finds such a form is partly chance, and can make similar precursors' binding differ by over 2 eV. The precursor's carbon has no sink in the model's main runs, so any that stays shuts the face, and limits the growth by assumption. A lack of deposition by the precursor alone, or a window's upper end, is therefore no sign that it's stable. In the other limit, if its carbon can also become graphite with no barrier, which may be too easy, the precursor alone first goes on depositing at 150 °C in rev-vdW-DF2. Only bare C atoms and chains become graphite, so any other fragments can jam the face, and delay that by over 100 K. Near or below the simulated amounts of C*, DFT's layers rebuild the face or react, so their saturation is unsure, and a real face may go on reacting."}, {"member": "Mo(CO)6", "note": "Perhaps lower in RPBE. In the model all sites are alike, and each fragment and top has the best place that was found, so on this face every site can act as the step's edge, and the terraces have no paths of their own. The precursor's carbon has no sink in the model's main runs, so any that stays shuts the face, and limits the growth by assumption. A lack of deposition by the precursor alone, or a window's upper end, is therefore no sign that it's stable. In the other limit, if its carbon can also become graphite with no barrier, which may be too easy, the precursor alone first goes on depositing at 100 °C in rev-vdW-DF2. Only bare C atoms and chains become graphite, so any other fragments can jam the face, and delay that by over 100 K. Near or below the simulated amounts of C*, DFT's layers rebuild the face or react, so their saturation is unsure, and a real face may go on reacting.", "rev-vdW-DF2": 348.0, "optB88-vdW": 348.0}, {"member": "Mo(N(CH3)2)4", "note": "Perhaps lower in rev-vdW-DF2, r²SCAN+rVV10, optB88-vdW and RPBE. In the model all sites are alike, and each fragment and top has the best place that was found, so on this face every site can act as the step's edge, and the terraces have no paths of their own. The precursor's carbon has no sink in the model's main runs, so any that stays shuts the face, and limits the growth by assumption. A lack of deposition by the precursor alone, or a window's upper end, is therefore no sign that it's stable. In the other limit, if its carbon can also become graphite with no barrier, which may be too easy, the precursor alone first goes on depositing at 300 °C in rev-vdW-DF2. Only bare C atoms and chains become graphite, so any other fragments can jam the face, and delay that by over 100 K. Near or below the simulated amounts of C* and N*, DFT's layers rebuild the face or react, so their saturation is unsure, and a real face may go on reacting."}, {"member": "Mo(PhEt)2", "note": "Perhaps lower in RPBE. In the model all sites are alike, and each fragment and top has the best place that was found, so on this face every site can act as the step's edge, and the terraces have no paths of their own. As the precursor lands, a ligand already lets go of much of its hold on the metal, so its binding includes that, and its first barriers aren't those of the whole molecule. Whether a search finds such a form is partly chance, and can make similar precursors' binding differ by over 2 eV. The precursor's carbon has no sink in the model's main runs, so any that stays shuts the face, and limits the growth by assumption. A lack of deposition by the precursor alone, or a window's upper end, is therefore no sign that it's stable. Only bare C atoms and chains become graphite, so any other fragments can jam the face, and delay that by over 100 K. Near or below the simulated amounts of C*, DFT's layers rebuild the face or react, so their saturation is unsure, and a real face may go on reacting."}, {"member": "MoCp(CO)2(NO)", "note": "Perhaps lower in rev-vdW-DF2, r²SCAN+rVV10 and optB88-vdW. In the model all sites are alike, and each fragment and top has the best place that was found, so on this face every site can act as the step's edge, and the terraces have no paths of their own. The precursor's carbon has no sink in the model's main runs, so any that stays shuts the face, and limits the growth by assumption. A lack of deposition by the precursor alone, or a window's upper end, is therefore no sign that it's stable. In the other limit, if its carbon can also become graphite with no barrier, which may be too easy, the precursor alone first goes on depositing at 525 °C in rev-vdW-DF2. Only bare C atoms and chains become graphite, so any other fragments can jam the face, and delay that by over 100 K. Near or below the simulated amounts of C* and N*, DFT's layers rebuild the face or react, so their saturation is unsure, and a real face may go on reacting."}, {"member": "MoH2Cp2", "note": "Perhaps lower in rev-vdW-DF2, r²SCAN+rVV10, optB88-vdW and RPBE. In the model all sites are alike, and each fragment and top has the best place that was found, so on this face every site can act as the step's edge, and the terraces have no paths of their own. As the precursor lands, a ligand already lets go of much of its hold on the metal, so its binding includes that, and its first barriers aren't those of the whole molecule. Whether a search finds such a form is partly chance, and can make similar precursors' binding differ by over 2 eV. The precursor's carbon has no sink in the model's main runs, so any that stays shuts the face, and limits the growth by assumption. A lack of deposition by the precursor alone, or a window's upper end, is therefore no sign that it's stable. In the other limit, if its carbon can also become graphite with no barrier, which may be too easy, the precursor alone first goes on depositing at 150 °C in rev-vdW-DF2. Only bare C atoms and chains become graphite, so any other fragments can jam the face, and delay that by over 100 K. Near or below the simulated amounts of C*, DFT's layers rebuild the face or react, so their saturation is unsure, and a real face may go on reacting."}, {"member": "MoO2(acac)2", "note": "Perhaps lower in rev-vdW-DF2, r²SCAN+rVV10, optB88-vdW and RPBE. In the model all sites are alike, and each fragment and top has the best place that was found, so on this face every site can act as the step's edge, and the terraces have no paths of their own. As the precursor lands, a ligand already lets go of much of its hold on the metal, so its binding includes that, and its first barriers aren't those of the whole molecule. Whether a search finds such a form is partly chance, and can make similar precursors' binding differ by over 2 eV. The precursor's carbon has no sink in the model's main runs, so any that stays shuts the face, and limits the growth by assumption. A lack of deposition by the precursor alone, or a window's upper end, is therefore no sign that it's stable. In the other limit, if its carbon can also become graphite with no barrier, which may be too easy, the precursor alone first goes on depositing at 500 °C in rev-vdW-DF2. Only bare C atoms and chains become graphite, so any other fragments can jam the face, and delay that by over 100 K. Near or below the simulated amounts of C*, DFT's layers rebuild the face or react, so their saturation is unsure, and a real face may go on reacting."}]}, {"quantity": "the lowest temperature at which the precursor by itself goes on depositing if its carbon can also become graphite with no barrier, in K", "methods_and_checks": ["Our own mean-field simulations of thermal ALD on one face of the film, every 25 °C from 50 to 650 °C, with rate constants from plane-wave DFT: rev-vdW-DF2's structures and vibrations, and each functional's single points. Doses are 10 Pa of the precursor for 2 s and 100 Pa of each co-reactant for 10 s. optB88-vdW is close kin to rev-vdW-DF2, and RPBE has no dispersion, which can give a molecule a false barrier to landing. The model has only the film's own surface and buries free carbon only where a quantity says so, so it can miss the decomposition that ends a real window. It assumes that by-products never return, so that an uphill cycle can run, that a dose of Si or B limits itself, and that just one layer of a compound film can react in a cycle, and mixes freely. It also assumes that H and a co-reactant's own species don't crowd the precursor's, though in DFT's layers they do. Many windows rest on that, so a note gives rev-vdW-DF2's value with shared crowding where it differs. Each cycle has its own list of steps, whose choice can change a carbon-bearing precursor's growth hundreds of times, and decide whether there is any. A full layer can jam, since a step's products need their whole size in it, which can give a false lack of growth. Growth can be very sensitive to those sizes: making one residue 7% smaller cut one cycle's a hundredfold, and giving fragments that differ only in H their own sizes, in place of one, moved some onsets by over 200 K, in several functionals alike. Growth counts as the film's where it's near its composition, the precursor doesn't go on depositing with its residues, and no one foreign solid stays favoured, with over one atom a nm² of its foreign elements on the face, through all the doses (in unlimited growth, the precursor's) of the last cycle, or of most of the last ones where they swing. One usually is after some dose, so a real film may be impure. Growth doesn't count as self-limited where a longer dose of the precursor, or of a co-reactant with Al or Zn, was found to raise the deposit steeply, to several layers. All four functionals put every checked deposition from a halide, a carbonyl or RuO4 too far uphill, by about half of its enthalpy's mean size, so a lack of growth, or etching, may be false even where they agree. This model missed our pass mark against published processes (70% of each outcome right, and temperatures within 50 K, better than guessing their median and 75% in order). So did an earlier version, whose cases guided its changes. It ran at its own doses, on flat faces, and is fitted to no case, but wasn't built blind to any. Growth counted, self-limited or not, at any temperature that the paper tried, unless one foreign solid stayed favoured. The figures are rev-vdW-DF2's. Its new cases are too few for a pass. Of 6 processes that grew the metal, it grew it in 3, but all of those are just old cases with one more dose. In 6 that grew an oxide or a nitride, it grew no metal, but nothing else either. For 7 precursors, its temperatures of decomposition were a mean 219 K from the published ones (42% of the absolute temperature; +162 K with its sign), or 120 K (23%; +40 K) if their carbon can become graphite, against 85 K for guessing their median. Many of the published ones are only upper bounds, and one is disputed. On the old cases, which are no test of the changes, it grew the metal in 19 of the 24 that did (RPBE in 4, and rev-vdW-DF2 in 2 if every adsorbate crowds every other), and wrongly in 3 of the 11 that didn't. It was off by 78 K (16%; +58 K) in 18 lowest reported temperatures of growth, against 47 K for guessing, and by 267 K (50%; +255 K) in 8 of decomposition, or 126 K (24%; +37 K) with graphite, against 86 K. Temperatures outside 50 to 650 °C count as those ends, and without graphite 9 of the 15 precursors didn't decompose below 650 °C. Most of the processes that grew the metal burn the ligands of Ru, Rh or Ir, and none confirms the model's growth from a chloride, or of a silicide or an aluminide. The model also missed our pass mark on published processes for Co, Cu, Ni, Pt, W and four nitrides, with no silicide or aluminide among them. They were listed beforehand, but the model was then changed after runs on closely related cycles, and a few weren't calculated. In rev-vdW-DF2 it grew the metal in 13 of 15 that did (7 if every adsorbate crowds every other, and 4 in RPBE), though two of those were only a Cu precursor's own decomposition. The count stayed at 13 until more of nitrogen's steps were added, which made it 14, but that came after these results had been seen, so the gain is no test. It grew the metal in just 2 of 12 more that had been set aside as poorer tests. It grew a conducting nitride in 2 of 10 that did, and only from 450 °C. Of 28 that gave an oxide, another nitride or nothing, it wrongly grew the conductor in 11 (4 with that crowding), and nothing in 14. With O₂ or O₃ as the only co-reactant, all 12 processes of Co, Cu, Ni and W really gave oxides, but it gave the metal in 7. It was off by a mean 122 K (23% of the absolute temperature; +89 K with its sign) in 11 lowest reported temperatures of growth, most of all on the nitrides, against 79 K for guessing their median. In 11 temperatures of decomposition, many only bounds and none on Cu or Ni, it was off by 264 K (51%; +264 K), or 135 K (26%; +84 K) with graphite, against 66 K. Those figures count as 650 °C the 2 that didn't grow below that, and the 7 that didn't decompose (1 with graphite)."], "members": [{"member": "Mo((CH3)3CN)2(N(CH3)2)2", "note": "No temperature can be given in RPBE. With shared crowding, 573 K. In the model all sites are alike, and each fragment and top has the best place that was found, so on this face every site can act as the step's edge, and the terraces have no paths of their own. The precursor's carbon has no sink in the model's main runs, so any that stays shuts the face, and limits the growth by assumption. A lack of deposition by the precursor alone, or a window's upper end, is therefore no sign that it's stable. In the other limit, if its carbon can also become graphite with no barrier, which may be too easy, the precursor alone first goes on depositing at 325 °C in rev-vdW-DF2. Only bare C atoms and chains become graphite, so any other fragments can jam the face, and delay that by over 100 K. Near or below the simulated amounts of C* and N*, DFT's layers rebuild the face or react, so their saturation is unsure, and a real face may go on reacting.", "rev-vdW-DF2": 598.0, "r²SCAN+rVV10": 598.0, "optB88-vdW": 598.0}, {"member": "Mo(C6H6)2", "note": "In the model all sites are alike, and each fragment and top has the best place that was found, so on this face every site can act as the step's edge, and the terraces have no paths of their own. As the precursor lands, a ligand already lets go of much of its hold on the metal, so its binding includes that, and its first barriers aren't those of the whole molecule. Whether a search finds such a form is partly chance, and can make similar precursors' binding differ by over 2 eV. The precursor's carbon has no sink in the model's main runs, so any that stays shuts the face, and limits the growth by assumption. A lack of deposition by the precursor alone, or a window's upper end, is therefore no sign that it's stable. In the other limit, if its carbon can also become graphite with no barrier, which may be too easy, the precursor alone first goes on depositing at 150 °C in rev-vdW-DF2. Only bare C atoms and chains become graphite, so any other fragments can jam the face, and delay that by over 100 K. Near or below the simulated amounts of C*, DFT's layers rebuild the face or react, so their saturation is unsure, and a real face may go on reacting.", "r²SCAN+rVV10": 473.0}, {"member": "Mo(CH2CHCH2)Cp(CO)2", "note": "In the model all sites are alike, and each fragment and top has the best place that was found, so on this face every site can act as the step's edge, and the terraces have no paths of their own. As the precursor lands, a ligand already lets go of much of its hold on the metal, so its binding includes that, and its first barriers aren't those of the whole molecule. Whether a search finds such a form is partly chance, and can make similar precursors' binding differ by over 2 eV. The precursor's carbon has no sink in the model's main runs, so any that stays shuts the face, and limits the growth by assumption. A lack of deposition by the precursor alone, or a window's upper end, is therefore no sign that it's stable. In the other limit, if its carbon can also become graphite with no barrier, which may be too easy, the precursor alone first goes on depositing at 150 °C in rev-vdW-DF2. Only bare C atoms and chains become graphite, so any other fragments can jam the face, and delay that by over 100 K. Near or below the simulated amounts of C*, DFT's layers rebuild the face or react, so their saturation is unsure, and a real face may go on reacting."}, {"member": "Mo(CO)6", "note": "Perhaps lower in RPBE. In the model all sites are alike, and each fragment and top has the best place that was found, so on this face every site can act as the step's edge, and the terraces have no paths of their own. The precursor's carbon has no sink in the model's main runs, so any that stays shuts the face, and limits the growth by assumption. A lack of deposition by the precursor alone, or a window's upper end, is therefore no sign that it's stable. In the other limit, if its carbon can also become graphite with no barrier, which may be too easy, the precursor alone first goes on depositing at 100 °C in rev-vdW-DF2. Only bare C atoms and chains become graphite, so any other fragments can jam the face, and delay that by over 100 K. Near or below the simulated amounts of C*, DFT's layers rebuild the face or react, so their saturation is unsure, and a real face may go on reacting."}, {"member": "Mo(N(CH3)2)4", "note": "No temperature can be given in RPBE. In the model all sites are alike, and each fragment and top has the best place that was found, so on this face every site can act as the step's edge, and the terraces have no paths of their own. The precursor's carbon has no sink in the model's main runs, so any that stays shuts the face, and limits the growth by assumption. A lack of deposition by the precursor alone, or a window's upper end, is therefore no sign that it's stable. In the other limit, if its carbon can also become graphite with no barrier, which may be too easy, the precursor alone first goes on depositing at 300 °C in rev-vdW-DF2. Only bare C atoms and chains become graphite, so any other fragments can jam the face, and delay that by over 100 K. Near or below the simulated amounts of C* and N*, DFT's layers rebuild the face or react, so their saturation is unsure, and a real face may go on reacting.", "rev-vdW-DF2": 573.0, "r²SCAN+rVV10": 573.0, "optB88-vdW": 573.0}, {"member": "Mo(PhEt)2", "note": "Perhaps lower in RPBE. In the model all sites are alike, and each fragment and top has the best place that was found, so on this face every site can act as the step's edge, and the terraces have no paths of their own. As the precursor lands, a ligand already lets go of much of its hold on the metal, so its binding includes that, and its first barriers aren't those of the whole molecule. Whether a search finds such a form is partly chance, and can make similar precursors' binding differ by over 2 eV. The precursor's carbon has no sink in the model's main runs, so any that stays shuts the face, and limits the growth by assumption. A lack of deposition by the precursor alone, or a window's upper end, is therefore no sign that it's stable. Only bare C atoms and chains become graphite, so any other fragments can jam the face, and delay that by over 100 K. Near or below the simulated amounts of C*, DFT's layers rebuild the face or react, so their saturation is unsure, and a real face may go on reacting."}, {"member": "MoCp(CO)2(NO)", "note": "In the model all sites are alike, and each fragment and top has the best place that was found, so on this face every site can act as the step's edge, and the terraces have no paths of their own. The precursor's carbon has no sink in the model's main runs, so any that stays shuts the face, and limits the growth by assumption. A lack of deposition by the precursor alone, or a window's upper end, is therefore no sign that it's stable. In the other limit, if its carbon can also become graphite with no barrier, which may be too easy, the precursor alone first goes on depositing at 525 °C in rev-vdW-DF2. Only bare C atoms and chains become graphite, so any other fragments can jam the face, and delay that by over 100 K. Near or below the simulated amounts of C* and N*, DFT's layers rebuild the face or react, so their saturation is unsure, and a real face may go on reacting.", "rev-vdW-DF2": 798.0, "r²SCAN+rVV10": 873.0, "optB88-vdW": 798.0}, {"member": "MoH2Cp2", "note": "In the model all sites are alike, and each fragment and top has the best place that was found, so on this face every site can act as the step's edge, and the terraces have no paths of their own. As the precursor lands, a ligand already lets go of much of its hold on the metal, so its binding includes that, and its first barriers aren't those of the whole molecule. Whether a search finds such a form is partly chance, and can make similar precursors' binding differ by over 2 eV. The precursor's carbon has no sink in the model's main runs, so any that stays shuts the face, and limits the growth by assumption. A lack of deposition by the precursor alone, or a window's upper end, is therefore no sign that it's stable. In the other limit, if its carbon can also become graphite with no barrier, which may be too easy, the precursor alone first goes on depositing at 150 °C in rev-vdW-DF2. Only bare C atoms and chains become graphite, so any other fragments can jam the face, and delay that by over 100 K. Near or below the simulated amounts of C*, DFT's layers rebuild the face or react, so their saturation is unsure, and a real face may go on reacting.", "r²SCAN+rVV10": 473.0}, {"member": "MoO2(acac)2", "note": "In the model all sites are alike, and each fragment and top has the best place that was found, so on this face every site can act as the step's edge, and the terraces have no paths of their own. As the precursor lands, a ligand already lets go of much of its hold on the metal, so its binding includes that, and its first barriers aren't those of the whole molecule. Whether a search finds such a form is partly chance, and can make similar precursors' binding differ by over 2 eV. The precursor's carbon has no sink in the model's main runs, so any that stays shuts the face, and limits the growth by assumption. A lack of deposition by the precursor alone, or a window's upper end, is therefore no sign that it's stable. In the other limit, if its carbon can also become graphite with no barrier, which may be too easy, the precursor alone first goes on depositing at 500 °C in rev-vdW-DF2. Only bare C atoms and chains become graphite, so any other fragments can jam the face, and delay that by over 100 K. Near or below the simulated amounts of C*, DFT's layers rebuild the face or react, so their saturation is unsure, and a real face may go on reacting.", "rev-vdW-DF2": 773.0, "r²SCAN+rVV10": 823.0, "optB88-vdW": 773.0, "RPBE": 698.0}]}, {"quantity": "the width of the film's window of self-limited growth up to 400 °C, in K (25 for each temperature in it)", "methods_and_checks": ["Our own mean-field simulations of thermal ALD on one face of the film, every 25 °C from 50 to 650 °C, with rate constants from plane-wave DFT: rev-vdW-DF2's structures and vibrations, and each functional's single points. Doses are 10 Pa of the precursor for 2 s and 100 Pa of each co-reactant for 10 s. optB88-vdW is close kin to rev-vdW-DF2, and RPBE has no dispersion, which can give a molecule a false barrier to landing. The model has only the film's own surface and buries free carbon only where a quantity says so, so it can miss the decomposition that ends a real window. It assumes that by-products never return, so that an uphill cycle can run, that a dose of Si or B limits itself, and that just one layer of a compound film can react in a cycle, and mixes freely. It also assumes that H and a co-reactant's own species don't crowd the precursor's, though in DFT's layers they do. Many windows rest on that, so a note gives rev-vdW-DF2's value with shared crowding where it differs. Each cycle has its own list of steps, whose choice can change a carbon-bearing precursor's growth hundreds of times, and decide whether there is any. A full layer can jam, since a step's products need their whole size in it, which can give a false lack of growth. Growth can be very sensitive to those sizes: making one residue 7% smaller cut one cycle's a hundredfold, and giving fragments that differ only in H their own sizes, in place of one, moved some onsets by over 200 K, in several functionals alike. Growth counts as the film's where it's near its composition, the precursor doesn't go on depositing with its residues, and no one foreign solid stays favoured, with over one atom a nm² of its foreign elements on the face, through all the doses (in unlimited growth, the precursor's) of the last cycle, or of most of the last ones where they swing. One usually is after some dose, so a real film may be impure. Growth doesn't count as self-limited where a longer dose of the precursor, or of a co-reactant with Al or Zn, was found to raise the deposit steeply, to several layers. All four functionals put every checked deposition from a halide, a carbonyl or RuO4 too far uphill, by about half of its enthalpy's mean size, so a lack of growth, or etching, may be false even where they agree. This model missed our pass mark against published processes (70% of each outcome right, and temperatures within 50 K, better than guessing their median and 75% in order). So did an earlier version, whose cases guided its changes. It ran at its own doses, on flat faces, and is fitted to no case, but wasn't built blind to any. Growth counted, self-limited or not, at any temperature that the paper tried, unless one foreign solid stayed favoured. The figures are rev-vdW-DF2's. Its new cases are too few for a pass. Of 6 processes that grew the metal, it grew it in 3, but all of those are just old cases with one more dose. In 6 that grew an oxide or a nitride, it grew no metal, but nothing else either. For 7 precursors, its temperatures of decomposition were a mean 219 K from the published ones (42% of the absolute temperature; +162 K with its sign), or 120 K (23%; +40 K) if their carbon can become graphite, against 85 K for guessing their median. Many of the published ones are only upper bounds, and one is disputed. On the old cases, which are no test of the changes, it grew the metal in 19 of the 24 that did (RPBE in 4, and rev-vdW-DF2 in 2 if every adsorbate crowds every other), and wrongly in 3 of the 11 that didn't. It was off by 78 K (16%; +58 K) in 18 lowest reported temperatures of growth, against 47 K for guessing, and by 267 K (50%; +255 K) in 8 of decomposition, or 126 K (24%; +37 K) with graphite, against 86 K. Temperatures outside 50 to 650 °C count as those ends, and without graphite 9 of the 15 precursors didn't decompose below 650 °C. Most of the processes that grew the metal burn the ligands of Ru, Rh or Ir, and none confirms the model's growth from a chloride, or of a silicide or an aluminide. The model also missed our pass mark on published processes for Co, Cu, Ni, Pt, W and four nitrides, with no silicide or aluminide among them. They were listed beforehand, but the model was then changed after runs on closely related cycles, and a few weren't calculated. In rev-vdW-DF2 it grew the metal in 13 of 15 that did (7 if every adsorbate crowds every other, and 4 in RPBE), though two of those were only a Cu precursor's own decomposition. The count stayed at 13 until more of nitrogen's steps were added, which made it 14, but that came after these results had been seen, so the gain is no test. It grew the metal in just 2 of 12 more that had been set aside as poorer tests. It grew a conducting nitride in 2 of 10 that did, and only from 450 °C. Of 28 that gave an oxide, another nitride or nothing, it wrongly grew the conductor in 11 (4 with that crowding), and nothing in 14. With O₂ or O₃ as the only co-reactant, all 12 processes of Co, Cu, Ni and W really gave oxides, but it gave the metal in 7. It was off by a mean 122 K (23% of the absolute temperature; +89 K with its sign) in 11 lowest reported temperatures of growth, most of all on the nitrides, against 79 K for guessing their median. In 11 temperatures of decomposition, many only bounds and none on Cu or Ni, it was off by 264 K (51%; +264 K), or 135 K (26%; +84 K) with graphite, against 66 K. Those figures count as 650 °C the 2 that didn't grow below that, and the 7 that didn't decompose (1 with graphite)."], "members": [{"member": "Mo((CH3)3CN)2(N(CH3)2)2", "note": "In the model all sites are alike, and each fragment and top has the best place that was found, so on this face every site can act as the step's edge, and the terraces have no paths of their own. The precursor's carbon has no sink in the model's main runs, so any that stays shuts the face, and limits the growth by assumption. A lack of deposition by the precursor alone, or a window's upper end, is therefore no sign that it's stable. In the other limit, if its carbon can also become graphite with no barrier, which may be too easy, the precursor alone first goes on depositing at 325 °C in rev-vdW-DF2. Only bare C atoms and chains become graphite, so any other fragments can jam the face, and delay that by over 100 K. Near or below the simulated amounts of C* and N*, DFT's layers rebuild the face or react, so their saturation is unsure, and a real face may go on reacting.", "rev-vdW-DF2": 0.0, "r²SCAN+rVV10": 0.0, "optB88-vdW": 0.0, "RPBE": 0.0}, {"member": "Mo(C6H6)2", "note": "In the model all sites are alike, and each fragment and top has the best place that was found, so on this face every site can act as the step's edge, and the terraces have no paths of their own. As the precursor lands, a ligand already lets go of much of its hold on the metal, so its binding includes that, and its first barriers aren't those of the whole molecule. Whether a search finds such a form is partly chance, and can make similar precursors' binding differ by over 2 eV. The precursor's carbon has no sink in the model's main runs, so any that stays shuts the face, and limits the growth by assumption. A lack of deposition by the precursor alone, or a window's upper end, is therefore no sign that it's stable. In the other limit, if its carbon can also become graphite with no barrier, which may be too easy, the precursor alone first goes on depositing at 150 °C in rev-vdW-DF2. Only bare C atoms and chains become graphite, so any other fragments can jam the face, and delay that by over 100 K. Near or below the simulated amounts of C* and N*, DFT's layers rebuild the face or react, so their saturation is unsure, and a real face may go on reacting.", "rev-vdW-DF2": 0.0, "r²SCAN+rVV10": 0.0, "optB88-vdW": 0.0, "RPBE": 0.0}, {"member": "Mo(CH2CHCH2)Cp(CO)2", "note": "In the model all sites are alike, and each fragment and top has the best place that was found, so on this face every site can act as the step's edge, and the terraces have no paths of their own. As the precursor lands, a ligand already lets go of much of its hold on the metal, so its binding includes that, and its first barriers aren't those of the whole molecule. Whether a search finds such a form is partly chance, and can make similar precursors' binding differ by over 2 eV. The precursor's carbon has no sink in the model's main runs, so any that stays shuts the face, and limits the growth by assumption. A lack of deposition by the precursor alone, or a window's upper end, is therefore no sign that it's stable. In the other limit, if its carbon can also become graphite with no barrier, which may be too easy, the precursor alone first goes on depositing at 150 °C in rev-vdW-DF2. Only bare C atoms and chains become graphite, so any other fragments can jam the face, and delay that by over 100 K. Near or below the simulated amounts of C* and N*, DFT's layers rebuild the face or react, so their saturation is unsure, and a real face may go on reacting.", "rev-vdW-DF2": 0.0, "r²SCAN+rVV10": 0.0, "optB88-vdW": 0.0, "RPBE": 0.0}, {"member": "Mo(CO)6", "note": "In the model all sites are alike, and each fragment and top has the best place that was found, so on this face every site can act as the step's edge, and the terraces have no paths of their own. The precursor's carbon has no sink in the model's main runs, so any that stays shuts the face, and limits the growth by assumption. A lack of deposition by the precursor alone, or a window's upper end, is therefore no sign that it's stable. In the other limit, if its carbon can also become graphite with no barrier, which may be too easy, the precursor alone first goes on depositing at 100 °C in rev-vdW-DF2. Only bare C atoms and chains become graphite, so any other fragments can jam the face, and delay that by over 100 K. Only thresholds tell the two apart, so it may still rise in step with the dose. Near or below the simulated amounts of C* and N*, DFT's layers rebuild the face or react, so their saturation is unsure, and a real face may go on reacting.", "rev-vdW-DF2": 0.0, "r²SCAN+rVV10": 0.0, "optB88-vdW": 0.0, "RPBE": 0.0}, {"member": "Mo(N(CH3)2)4", "note": "In the model all sites are alike, and each fragment and top has the best place that was found, so on this face every site can act as the step's edge, and the terraces have no paths of their own. The precursor's carbon has no sink in the model's main runs, so any that stays shuts the face, and limits the growth by assumption. A lack of deposition by the precursor alone, or a window's upper end, is therefore no sign that it's stable. In the other limit, if its carbon can also become graphite with no barrier, which may be too easy, the precursor alone first goes on depositing at 300 °C in rev-vdW-DF2. Only bare C atoms and chains become graphite, so any other fragments can jam the face, and delay that by over 100 K. Near or below the simulated amounts of C* and N*, DFT's layers rebuild the face or react, so their saturation is unsure, and a real face may go on reacting.", "rev-vdW-DF2": 0.0, "r²SCAN+rVV10": 0.0, "optB88-vdW": 0.0, "RPBE": 0.0}, {"member": "Mo(PhEt)2", "note": "In the model all sites are alike, and each fragment and top has the best place that was found, so on this face every site can act as the step's edge, and the terraces have no paths of their own. As the precursor lands, a ligand already lets go of much of its hold on the metal, so its binding includes that, and its first barriers aren't those of the whole molecule. Whether a search finds such a form is partly chance, and can make similar precursors' binding differ by over 2 eV. The precursor's carbon has no sink in the model's main runs, so any that stays shuts the face, and limits the growth by assumption. A lack of deposition by the precursor alone, or a window's upper end, is therefore no sign that it's stable. Only bare C atoms and chains become graphite, so any other fragments can jam the face, and delay that by over 100 K. Near or below the simulated amounts of C* and N*, DFT's layers rebuild the face or react, so their saturation is unsure, and a real face may go on reacting.", "rev-vdW-DF2": 0.0, "r²SCAN+rVV10": 0.0, "optB88-vdW": 0.0, "RPBE": 0.0}, {"member": "MoCl4", "note": "In the model all sites are alike, and each fragment and top has the best place that was found, so on this face every site can act as the step's edge, and the terraces have no paths of their own. Up to 400 °C the film is etched as MoCl3 in only some functionals (325 to 400 °C in RPBE), so that may be their error. At 325 °C that gas's vapour pressure is about 1e-6 Pa in rev-vdW-DF2, 1e-6 Pa in r²SCAN+rVV10, 1e-7 Pa in optB88-vdW and 1e7 Pa in RPBE. Near or below the simulated amounts of N*, DFT's layers rebuild the face or react, so their saturation is unsure, and a real face may go on reacting.", "rev-vdW-DF2": 0.0, "r²SCAN+rVV10": 0.0, "optB88-vdW": 0.0, "RPBE": 0.0}, {"member": "MoCl5", "note": "In the model all sites are alike, and each fragment and top has the best place that was found, so on this face every site can act as the step's edge, and the terraces have no paths of their own. Up to 400 °C the film is etched as MoCl4 in only some functionals (250 to 400 °C in RPBE), so that may be their error. Near or below the simulated amounts of N*, DFT's layers rebuild the face or react, so their saturation is unsure, and a real face may go on reacting.", "rev-vdW-DF2": 0.0, "r²SCAN+rVV10": 0.0, "optB88-vdW": 0.0, "RPBE": 0.0}, {"member": "MoCp(CO)2(NO)", "note": "In the model all sites are alike, and each fragment and top has the best place that was found, so on this face every site can act as the step's edge, and the terraces have no paths of their own. The precursor's carbon has no sink in the model's main runs, so any that stays shuts the face, and limits the growth by assumption. A lack of deposition by the precursor alone, or a window's upper end, is therefore no sign that it's stable. In the other limit, if its carbon can also become graphite with no barrier, which may be too easy, the precursor alone first goes on depositing at 525 °C in rev-vdW-DF2. Only bare C atoms and chains become graphite, so any other fragments can jam the face, and delay that by over 100 K. Near or below the simulated amounts of C* and N*, DFT's layers rebuild the face or react, so their saturation is unsure, and a real face may go on reacting.", "rev-vdW-DF2": 0.0, "r²SCAN+rVV10": 0.0, "optB88-vdW": 0.0, "RPBE": 0.0}, {"member": "MoF6", "note": "With shared crowding, 0 K. At 400 °C rev-vdW-DF2 favours solid MoF3 after MoF6, by 0.12 eV an atom; and MoN after N2H4, by 0.17 eV an atom. The model keeps such atoms on top, for another dose to remove, so a real film may be less pure, or that solid. In the model all sites are alike, and each fragment and top has the best place that was found, so on this face every site can act as the step's edge, and the terraces have no paths of their own. Whether the film grows up to 400 °C in rev-vdW-DF2 is reversed if a metal atom can join or leave the film with one halogen, as at a kink. Near or below the simulated amounts of N*, DFT's layers rebuild the face or react, so their saturation is unsure, and a real face may go on reacting.", "rev-vdW-DF2": 25.0, "r²SCAN+rVV10": 0.0, "optB88-vdW": 0.0, "RPBE": 0.0}, {"member": "MoH2Cp2", "note": "In the model all sites are alike, and each fragment and top has the best place that was found, so on this face every site can act as the step's edge, and the terraces have no paths of their own. As the precursor lands, a ligand already lets go of much of its hold on the metal, so its binding includes that, and its first barriers aren't those of the whole molecule. Whether a search finds such a form is partly chance, and can make similar precursors' binding differ by over 2 eV. The precursor's carbon has no sink in the model's main runs, so any that stays shuts the face, and limits the growth by assumption. A lack of deposition by the precursor alone, or a window's upper end, is therefore no sign that it's stable. In the other limit, if its carbon can also become graphite with no barrier, which may be too easy, the precursor alone first goes on depositing at 150 °C in rev-vdW-DF2. Only bare C atoms and chains become graphite, so any other fragments can jam the face, and delay that by over 100 K. Near or below the simulated amounts of C* and N*, DFT's layers rebuild the face or react, so their saturation is unsure, and a real face may go on reacting.", "rev-vdW-DF2": 0.0, "r²SCAN+rVV10": 0.0, "optB88-vdW": 0.0, "RPBE": 0.0}, {"member": "MoO2(acac)2", "note": "With shared crowding, 50 K. In the model all sites are alike, and each fragment and top has the best place that was found, so on this face every site can act as the step's edge, and the terraces have no paths of their own. As the precursor lands, a ligand already lets go of much of its hold on the metal, so its binding includes that, and its first barriers aren't those of the whole molecule. Whether a search finds such a form is partly chance, and can make similar precursors' binding differ by over 2 eV. The precursor's carbon has no sink in the model's main runs, so any that stays shuts the face, and limits the growth by assumption. A lack of deposition by the precursor alone, or a window's upper end, is therefore no sign that it's stable. In the other limit, if its carbon can also become graphite with no barrier, which may be too easy, the precursor alone first goes on depositing at 500 °C in rev-vdW-DF2. Only bare C atoms and chains become graphite, so any other fragments can jam the face, and delay that by over 100 K. Near or below the simulated amounts of C* and N*, DFT's layers rebuild the face or react, so their saturation is unsure, and a real face may go on reacting.", "rev-vdW-DF2": 0.0, "r²SCAN+rVV10": 0.0, "optB88-vdW": 0.0, "RPBE": 0.0}, {"member": "MoO2Br2", "note": "In the model all sites are alike, and each fragment and top has the best place that was found, so on this face every site can act as the step's edge, and the terraces have no paths of their own. Near or below the simulated amounts of N* and O*, DFT's layers rebuild the face or react, so their saturation is unsure, and a real face may go on reacting.", "rev-vdW-DF2": 0.0, "r²SCAN+rVV10": 0.0, "optB88-vdW": 0.0, "RPBE": 0.0}, {"member": "MoO2Cl2", "note": "In the model all sites are alike, and each fragment and top has the best place that was found, so on this face every site can act as the step's edge, and the terraces have no paths of their own. Near or below the simulated amounts of N* and O*, DFT's layers rebuild the face or react, so their saturation is unsure, and a real face may go on reacting.", "rev-vdW-DF2": 0.0, "r²SCAN+rVV10": 0.0, "optB88-vdW": 0.0, "RPBE": 0.0}, {"member": "MoO2I2", "note": "In the model all sites are alike, and each fragment and top has the best place that was found, so on this face every site can act as the step's edge, and the terraces have no paths of their own. MoO3 leaves as fast as its vapour pressure in the model allows at 650 °C in rev-vdW-DF2. That rate is an upper bound, and the pressure can be several powers of ten off, so any etching, onset or end of growth there is unsure. In rev-vdW-DF2 MoO2I2's dose is over 10,000 times its vapour pressure at 50 to 75 °C, so it would probably just condense there. The model doesn't let it, so any growth there may be false. Near or below the simulated amounts of N* and O*, DFT's layers rebuild the face or react, so their saturation is unsure, and a real face may go on reacting.", "rev-vdW-DF2": 0.0, "r²SCAN+rVV10": 0.0, "optB88-vdW": 0.0, "RPBE": 0.0}, {"member": "MoOCl4", "note": "In the model all sites are alike, and each fragment and top has the best place that was found, so on this face every site can act as the step's edge, and the terraces have no paths of their own. MoO3 leaves as fast as its vapour pressure in the model allows at 625 °C in rev-vdW-DF2. That rate is an upper bound, and the pressure can be several powers of ten off, so any etching, onset or end of growth there is unsure. Up to 400 °C the film is etched as MoOCl3 in only some functionals (225 to 400 °C in RPBE), so that may be their error. Up to 400 °C the film is etched as MoO2Cl2 in only some functionals (200 °C in RPBE), so that may be their error. Near or below the simulated amounts of N* and O*, DFT's layers rebuild the face or react, so their saturation is unsure, and a real face may go on reacting.", "rev-vdW-DF2": 0.0, "r²SCAN+rVV10": 0.0, "optB88-vdW": 0.0, "RPBE": 0.0}], "agreement": {"margin": 25.0, "all methods but RPBE": {"on_each_member's_sign": {"agree": 0, "disagree": 0, "too_close_to_tell": 16}, "on_each_pair's_order": {"agree": 0, "disagree": 0, "too_close_to_tell": 120}}, "all methods": {"on_each_member's_sign": {"agree": 0, "disagree": 0, "too_close_to_tell": 16}, "on_each_pair's_order": {"agree": 0, "disagree": 0, "too_close_to_tell": 120}}, "r²SCAN+rVV10 against rev-vdW-DF2": {"on_each_member's_sign": {"agree": 0, "disagree": 0, "too_close_to_tell": 16}, "on_each_pair's_order": {"agree": 0, "disagree": 0, "too_close_to_tell": 120}, "mean_difference": -1.56, "mean_absolute_difference_as_percent_of_the_mean_size": null, "mean_absolute_difference_in_changes_between_members_as_percent_of_their_mean_size": null}, "optB88-vdW against rev-vdW-DF2": {"on_each_member's_sign": {"agree": 0, "disagree": 0, "too_close_to_tell": 16}, "on_each_pair's_order": {"agree": 0, "disagree": 0, "too_close_to_tell": 120}, "mean_difference": -1.56, "mean_absolute_difference_as_percent_of_the_mean_size": null, "mean_absolute_difference_in_changes_between_members_as_percent_of_their_mean_size": null}, "RPBE against rev-vdW-DF2": {"on_each_member's_sign": {"agree": 0, "disagree": 0, "too_close_to_tell": 16}, "on_each_pair's_order": {"agree": 0, "disagree": 0, "too_close_to_tell": 120}, "mean_difference": -1.56, "mean_absolute_difference_as_percent_of_the_mean_size": null, "mean_absolute_difference_in_changes_between_members_as_percent_of_their_mean_size": null}}}]}